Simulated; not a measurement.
{"series": "Adsorption of the chlorosilanes on GaN(10-10), with one OH on each top Ga and one H on each top N", "what_changes": "the number of Cl", "about": "These values are gathered from the members' own records, and the series may have further members that aren't given here. A pair of members is compared in the methods that have both. The methods disagree on it if two put it in opposite orders, each by more than any stated margin, and it's otherwise too close to tell if one is within that margin. Signs are counted likewise. A percentage is null where the mean size is within the margin. Agreement between methods doesn't show that they're right.", "quantities": [{"quantity": "adsorption energy, in eV", "methods_and_checks": ["Plane-wave PAW DFT, with one adsorbate in a periodic slab's cell. A learned potential proposed the poses, r²SCAN+rVV10 relaxed the best, and the other functionals took its lowest structure, which they relaxed again on metals and left as it was elsewhere, so another form may be lower in them. Each value is for the lowest structure found in which the adsorbate stays whole, counted from the clean slab and the free adsorbate, and is negative for binding. A member that reacted in every start, or in effect in its lowest structure, is missing. Reactions weren't searched for and no barrier was calculated, so a member with no remark on a lower product may be only metastable too. Members can also differ in their cell, as each one's coverage shows, and unlike surfaces in their slab's thickness and in how fully they're ended."], "members": [{"member": "SiH4", "note": "1.0 per nm²; no bond to the surface; its class is unchecked against measurements", "r²SCAN+rVV10": -0.33, "rev-vdW-DF2": -0.26, "RPBE-D3": -0.3, "HSE06-D3": -0.36, "ωB97M-V": -0.36}, {"member": "SiH2Cl2", "note": "1.0 per nm²; Si bonded to the surface's O at 1.70 Å, hydrogen-bonded; the search also met a lower product of a reaction, at -1.50 eV in r²SCAN+rVV10; its class is unchecked against measurements", "r²SCAN+rVV10": -0.85, "rev-vdW-DF2": -0.66, "RPBE-D3": -0.52, "HSE06-D3": -0.92, "ωB97M-V": -0.82}, {"member": "SiCl4", "note": "1.0 per nm²; Si bonded to the surface's O at 1.87 Å, hydrogen-bonded; the search also met a lower product of a reaction, at -1.71 eV in r²SCAN+rVV10; its class is unchecked against measurements", "r²SCAN+rVV10": -0.74, "rev-vdW-DF2": -0.53, "RPBE-D3": -0.34, "HSE06-D3": -0.84, "ωB97M-V": -0.84}], "agreement": {"margin": 0.05, "all methods": {"on_each_member's_sign": {"agree": 3, "disagree": 0}, "on_each_pair's_order": {"agree": 1, "disagree": 0, "too_close_to_tell": 2}}, "rev-vdW-DF2 against r²SCAN+rVV10": {"on_each_member's_sign": {"agree": 3, "disagree": 0}, "on_each_pair's_order": {"agree": 3, "disagree": 0}, "mean_difference": 0.157, "mean_absolute_difference_as_percent_of_the_mean_size": 24.5, "mean_absolute_difference_in_changes_between_members_as_percent_of_their_mean_size": 26.9}, "RPBE-D3 against r²SCAN+rVV10": {"on_each_member's_sign": {"agree": 3, "disagree": 0}, "on_each_pair's_order": {"agree": 2, "disagree": 0, "too_close_to_tell": 1}, "mean_difference": 0.253, "mean_absolute_difference_as_percent_of_the_mean_size": 39.6, "mean_absolute_difference_in_changes_between_members_as_percent_of_their_mean_size": 71.2}, "HSE06-D3 against r²SCAN+rVV10": {"on_each_member's_sign": {"agree": 3, "disagree": 0}, "on_each_pair's_order": {"agree": 3, "disagree": 0}, "mean_difference": -0.0667, "mean_absolute_difference_as_percent_of_the_mean_size": 10.4, "mean_absolute_difference_in_changes_between_members_as_percent_of_their_mean_size": 13.5}, "ωB97M-V against r²SCAN+rVV10": {"on_each_member's_sign": {"agree": 3, "disagree": 0}, "on_each_pair's_order": {"agree": 2, "disagree": 0, "too_close_to_tell": 1}, "mean_difference": -0.0333, "mean_absolute_difference_as_percent_of_the_mean_size": 8.3, "mean_absolute_difference_in_changes_between_members_as_percent_of_their_mean_size": 25.0}}}]}